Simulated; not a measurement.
{"formula": "Rb2B2P2O9", "space_group": "P-1", "property": "Bader charges", "method": {"name": "r²SCAN, with Bader's analysis of the density", "program": "our DFT code", "known_error": "In our tests on over 100 crystals, our DFT code's and VASP's mean charges of an element differed by 0.01 e in the median, and by about 0.3 e at most, in perchlorates, where our DFT code's match a calculation with all the electrons."}, "notes": ["Sites are numbered by element in the order of the structure's list, and are given only where an element's atoms differ by 0.05 e or more.", "A Bader charge is not an oxidation state: in a salt it's usually smaller, and in an alloy it also counts how the atoms share the space.", "Our own script averages the atoms' charges, and gives any maximum of the density on a bond between two like atoms of a non-metal or metalloid to those atoms.", "The remaining notes are on the crystal's structure and ground state.", "The gap in r²SCAN is typically 20 to 30% too narrow, by our tests."], "values": {"mean_charges_e": {"Rb": 0.9, "B": 2.47, "P": 3.88, "O": -1.61}, "charges_of_unlike_sites_e": {"O1": -1.65, "O2": -1.63, "O3": -1.62, "O4": -1.57, "O5": -1.61}, "mean_basin_volumes_Å3": {"Rb": 25.7, "B": 1.1, "P": 2.7, "O": 15.1}}, "structure": {"cell": {"a": 4.49, "b": 6.31, "c": 7.71, "alpha": 94.3, "beta": 106.47, "gamma": 108.59}, "sites": [["Rb", "2i", 0.2251, 0.7901, 0.6513], ["B", "2i", 0.1535, 0.22, 0.9769], ["P", "2i", 0.3728, 0.6463, 0.2036], ["O", "1a", 0, 0, 0], ["O", "2i", 0.0513, 0.7043, 0.1755], ["O", "2i", 0.259, 0.3821, 0.1549], ["O", "2i", 0.4123, 0.272, 0.6006], ["O", "2i", 0.4688, 0.2405, 0.9364]], "relaxed_in": "r²SCAN", "starting_structure": "a guess, made by putting other elements into another crystal's structure, and relaxing or resizing it with learned potentials"}, "ground_state": {"method": "r²SCAN", "program": "our DFT code", "energy_above_hull_meV_per_atom": 0, "magnetic_order": "none"}, "run_times": {"this_property": ["Our DFT code, r²SCAN single point with Bader charges (15 atoms, 224 k-points): 12 s on 16 vCPUs (AMD EPYC)."]}}